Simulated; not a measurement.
{"material": "Pnma SrH₂(001) on Amm2 BaTiO₃(100)", "family": "junctions of semiconductors and insulators", "design": {"substrate": "BaTiO3 Amm2", "film": "SrH2", "fit": 1}, "method": "One abrupt interface between two stoichiometric slabs in vacuum, at 0 K, with the film strained to the substrate. Indices are on the axes of each space group's standard setting. Each crystal was relaxed beforehand in r²SCAN+rVV10 in VASP. The learned potential PET-MAD ranked its faces and endings, and with D3 chose the arrangement, and but for magnetic metals and some other magnets set the film's thinning and inner displacements and each slab's far face, which DFT holds as they are. r²SCAN+rVV10 in our DFT code (PAW, 480 eV, dipole correction) relaxed up to 6 Å on each side of the interface, and the same atoms of each slab alone, for up to three pairs of endings. The values are those of the pair with the highest work of separation less the cost of its two cuts, which is the potential's less what the bare slabs gain in DFT. Band edges are those of the unstrained bulk crystals in HSE06, plus any spin–orbit shift from r²SCAN in VASP, lined up by the atoms' potentials in each slab's middle, and followed to the interface along any field there.", "check_against_measurements": {"summary": "The valence offsets were compared with published measurements on 103 pairs, whatever face was measured, and the conduction offsets on 40, many of them derived from measured gaps. They were 0.91 and 0.93 eV off (root mean square). Half of the valence offsets were within 0.38 eV, but 19 missed by over 1 eV, and the worst by 3.9 eV. Sorted afterwards, those with a face that is said to be made neutral by a partly filled plane, or with a warning of a field, did no better than predicting no change, and those with a gap of over 6 eV were about 1.2 eV off. The work and the dipole are unchecked. About a fifth of the library was added after this comparison: most of its magnets, ordered alloys and semimetals, every crystal of over 24 atoms, and those with Pr, Nd or a noble gas.", "properties": {"valence offset": {"bar": "missed, with a mean error in a change of 0.92 eV, against a bar of 0.35 and 1.76 for predicting no change", "least_change_taken_as_resolved": "0.95 eV"}, "conduction offset": {"bar": "missed, with a mean error in a change of 0.70 eV, against a bar of 0.35 and 1.42 for predicting no change", "least_change_taken_as_resolved": "0.95 eV"}}}, "warnings": ["Nothing tests how far the two crystals would react in time, or whether this interface could be grown. Other faces, endings or oxygen contents can give very different values."], "caution": "Some of these results are doubtful; see the notes after them.", "substrate": {"formula": "BaTiO3", "space_group": "Amm2", "lattice_lengths_A": [3.972, 5.668, 5.683], "face": "(100)", "cells_in_the_ending": 1, "outer_planes_before_relaxing": "TiO₂, BaO at 2.0 Å", "on_the_relaxed_bare_face": "each element's outermost atom lies at a depth of 0.0 Å for O, 0.1 Å for Ti and 1.9 Å for Ba", "hse06_gap_eV": 3.52, "r2scan_rvv10_gap_without_spin_orbit_coupling_eV": 2.44, "spin_orbit_coupling_included": true, "bare_ionisation_energy_eV": 7.51, "bare_electron_affinity_eV": 3.99}, "film": {"formula": "SrH2", "space_group": "Pnma", "lattice_lengths_A": [6.319, 3.831, 7.287], "face": "(001)", "cells_in_the_ending": 1, "outer_planes_before_relaxing": "H, Sr at 0.5 Å, H at 0.8 Å, H at 1.8 Å", "on_the_relaxed_bare_face": "each element's outermost atom lies at a depth of 0.0 Å for H and 0.5 Å for Sr", "note": "The lattice lengths are the unstrained crystal's, and the bare levels the strained film's.", "hse06_gap_eV": 4.21, "r2scan_rvv10_gap_without_spin_orbit_coupling_eV": 3.66, "spin_orbit_coupling_included": true, "bare_ionisation_energy_eV": 5.16, "bare_electron_affinity_eV": 0.95}, "fit": "2 cells of SrH₂(001) on 3 of BaTiO₃(100), with [010] along [011], in 48.3 Å² and 135 atoms; the film is strained by +4.8% and −4.7% in the plane and +0.2% along its normal", "values": {"valence_offset_eV": 2.43, "conduction_offset_eV": 3.13, "work_of_separation_J_per_m2": 1.64, "shortest_distance_across_A": 1.77, "interface_dipole_eV": 0.08, "alignment": "staggered (type II), with the lower conduction edge in BaTiO₃ and the higher valence edge in SrH₂"}, "standard_errors": {}, "definitions": {"valence_offset_eV": "The film's valence edge less the substrate's.", "conduction_offset_eV": "The film's conduction edge less the substrate's.", "work_of_separation_J_per_m2": "The energy to part the interface into two relaxed slabs, with the film still strained.", "shortest_distance_across_A": "The shortest distance between an atom of the substrate and one of the film.", "interface_dipole_eV": "How far joining raises the film's levels against the substrate's, from where a common vacuum level puts them."}, "search": ["the learned potential PET-MAD, with D3's dispersion, relaxed 32 placings of 2 pairs of endings, and has a work of separation of 1.84 J/m² for this one", "BaTiO₃ ends, before relaxing and in one cell of its face, in TiO₂, BaO at 2.0 Å", "SrH₂ ends, before relaxing and in one cell of its face, in H, Sr at 0.5 Å, H at 0.8 Å, H at 1.8 Å"], "other_endings": ["in the same DFT with BaTiO₃ ending in BaO, TiO₂ at 2.0 Å, which ranks 0.93 J/m² behind: valence offset +0.08 eV, conduction offset +0.77 eV, dipole +1.32 eV and work of separation 0.71 J/m², with a bare ionisation energy of 3.91 eV for BaTiO₃ and Sr–O nearest across (its joined cell's furthest atom, of H, moved 0.58 Å)"], "bonding": "shortest distance across 1.77 Å (H–Ti, the film's atom first); contacts within 1.17 times their covalent radii and 0.7 Å of both atoms' shortest: H–Ti 6.2 per nm² at 1.77–1.87 Å, Sr–O 22.8 per nm² at 2.61–2.94 Å", "structure": {"cell_A": [[4.013, 0.0, 0.0], [0.032, 12.04, 0.0], [0.0, 0.0, 50.4]], "symbols": "Ba O Ti O O Ba O Ti O O Ba O Ti O O Ba O Ti O O Ba O Ti O O Ba O Ti O O Ba O Ti O O Ba O Ti O O Ba O Ti O O Ba O Ti O O Ba O Ti O O Ba O Ti O O Ba O Ti O O Ba O Ti O O Ba O Ti O O H Sr H H Sr H H Sr H H Sr H H Sr H H Sr H H Sr H H Sr H H Sr H H Sr H H Sr H H Sr H H Sr H H Sr H H Sr H H Sr H H Sr H H Sr H H Sr H H Sr H", "substrate_atoms": 75, "positions_from_the_learned_potential_A": [[0.04, 12.04, 7.13], [2.07, 2.06, 7.08], [1.98, 1.97, 8.98], [2.05, 0.07, 8.99], [0.07, 2.05, 8.99], [0.01, 0.0, 11.03], [2.07, 2.06, 11.02], [1.97, 1.97, 12.99], [2.06, 0.08, 12.99], [0.09, 2.06, 12.99], [0.01, 0.01, 14.98], [2.07, 2.06, 14.98], [1.97, 1.97, 16.96], [2.06, 0.08, 16.96], [0.09, 2.06, 16.96], [0.01, 0.01, 18.95], [2.07, 2.06, 18.95], [1.97, 1.97, 20.89], [2.06, 0.09, 20.95], [0.1, 2.06, 20.95], [0.0, 0.0, 22.9], [2.09, 2.07, 22.93], [1.94, 1.91, 24.85], [2.07, 0.07, 25.04], [0.12, 2.07, 24.95], [0.02, 4.01, 7.13], [2.08, 6.08, 7.08], [1.99, 5.99, 8.98], [2.06, 4.08, 8.99], [0.08, 6.06, 8.99], [0.02, 4.02, 11.03], [2.08, 6.08, 11.02], [1.98, 5.98, 12.99], [2.07, 4.09, 12.99], [0.1, 6.07, 12.99], [0.02, 4.02, 14.98], [2.08, 6.08, 14.98], [1.98, 5.98, 16.96], [2.07, 4.09, 16.96], [0.1, 6.07, 16.96], [0.02, 4.02, 18.95], [2.08, 6.08, 18.95], [1.98, 5.98, 20.88], [2.07, 4.11, 20.95], [0.11, 6.07, 20.95], [0.02, 4.02, 22.92], [2.08, 6.11, 22.95], [1.98, 6.01, 24.86], [2.08, 4.18, 24.99], [0.11, 6.14, 25.05], [0.03, 8.02, 7.13], [2.09, 10.09, 7.08], [2.01, 10.0, 8.98], [2.07, 8.1, 8.99], [0.09, 10.07, 8.99], [0.03, 8.03, 11.03], [2.09, 10.09, 11.02], [1.99, 9.99, 12.99], [2.08, 8.11, 12.99], [0.11, 10.08, 12.99], [0.03, 8.03, 14.98], [2.09, 10.09, 14.98], [1.99, 9.99, 16.96], [2.08, 8.11, 16.96], [0.11, 10.08, 16.96], [0.03, 8.03, 18.95], [2.09, 10.09, 18.95], [1.99, 10.0, 20.87], [2.08, 8.12, 20.94], [0.12, 10.09, 20.94], [0.03, 8.03, 22.89], [2.1, 10.1, 22.94], [2.0, 9.96, 24.84], [2.1, 8.13, 24.98], [0.12, 10.05, 25.01], [0.05, 9.51, 43.32], [2.04, 2.25, 42.81], [2.07, 11.89, 42.76], [0.03, 1.56, 41.6], [0.06, 11.23, 41.45], [2.05, 3.58, 40.76], [2.04, 0.56, 39.85], [0.03, 2.21, 39.29], [0.06, 10.65, 39.06], [2.04, 2.74, 38.04], [2.06, 11.16, 37.78], [0.03, 0.8, 37.21], [0.06, 9.83, 36.26], [2.04, 2.13, 35.69], [2.07, 11.77, 35.43], [0.03, 1.59, 34.39], [0.06, 11.23, 34.13], [2.04, 3.53, 33.56], [2.04, 0.52, 32.61], [0.04, 2.2, 32.04], [0.06, 10.62, 31.78], [2.05, 2.88, 31.1], [2.06, 10.89, 30.3], [0.04, 0.65, 30.06], [0.06, 9.97, 28.72], [2.06, 2.07, 28.98], [2.06, 11.97, 28.19], [0.07, 1.91, 27.78], [0.05, 11.81, 26.9], [2.16, 2.26, 26.59], [0.04, 3.49, 43.32], [2.06, 8.27, 42.81], [2.05, 5.87, 42.76], [0.05, 7.58, 41.6], [0.04, 5.21, 41.45], [2.07, 9.6, 40.76], [2.05, 6.58, 39.85], [0.05, 8.23, 39.29], [0.04, 4.63, 39.06], [2.06, 8.76, 38.04], [2.05, 5.14, 37.78], [0.05, 6.82, 37.21], [0.04, 3.81, 36.26], [2.06, 8.15, 35.69], [2.05, 5.75, 35.43], [0.05, 7.61, 34.39], [0.04, 5.21, 34.13], [2.06, 9.55, 33.56], [2.05, 6.54, 32.61], [0.05, 8.22, 32.04], [0.04, 4.6, 31.78], [2.06, 8.56, 30.77], [2.05, 5.17, 30.33], [0.05, 6.52, 29.21], [0.04, 3.54, 29.6], [0.03, 8.03, 26.94], [2.04, 4.23, 28.09], [2.12, 6.36, 26.75], [0.03, 4.05, 26.82], [2.13, 9.94, 26.73]], "relaxed_positions_A": [[0.04, 12.04, 7.13], [2.07, 2.06, 7.08], [1.98, 1.97, 8.98], [2.05, 0.07, 8.99], [0.07, 2.05, 8.99], [0.01, 0.0, 11.03], [2.07, 2.06, 11.02], [1.97, 1.97, 12.99], [2.06, 0.08, 12.99], [0.09, 2.06, 12.99], [0.01, 0.01, 14.98], [2.07, 2.06, 14.98], [1.97, 1.97, 16.96], [2.06, 0.08, 16.96], [0.09, 2.06, 16.96], [0.01, 0.01, 18.95], [2.07, 2.06, 18.95], [1.96, 1.96, 20.93], [2.06, 0.08, 20.94], [0.1, 2.06, 20.94], [0.0, 0.01, 22.94], [2.09, 2.07, 22.9], [1.93, 1.92, 24.88], [2.06, 0.07, 25.04], [0.12, 2.08, 24.91], [0.02, 4.01, 7.13], [2.08, 6.08, 7.08], [1.99, 5.99, 8.98], [2.06, 4.08, 8.99], [0.08, 6.06, 8.99], [0.02, 4.02, 11.03], [2.08, 6.08, 11.02], [1.98, 5.98, 12.99], [2.07, 4.09, 12.99], [0.1, 6.07, 12.99], [0.02, 4.02, 14.98], [2.08, 6.08, 14.98], [1.98, 5.98, 16.96], [2.07, 4.09, 16.96], [0.1, 6.07, 16.96], [0.02, 4.02, 18.95], [2.08, 6.08, 18.95], [1.97, 5.97, 20.92], [2.07, 4.11, 20.94], [0.11, 6.08, 20.94], [0.01, 4.02, 22.94], [2.09, 6.12, 22.92], [1.96, 5.99, 24.88], [2.07, 4.18, 24.96], [0.11, 6.12, 25.04], [0.03, 8.02, 7.13], [2.09, 10.09, 7.08], [2.01, 10.0, 8.98], [2.07, 8.1, 8.99], [0.09, 10.07, 8.99], [0.03, 8.03, 11.03], [2.09, 10.09, 11.02], [1.99, 9.99, 12.99], [2.08, 8.11, 12.99], [0.11, 10.08, 12.99], [0.03, 8.03, 14.98], [2.09, 10.09, 14.98], [1.99, 9.99, 16.96], [2.08, 8.11, 16.96], [0.11, 10.08, 16.96], [0.03, 8.03, 18.95], [2.09, 10.09, 18.95], [1.98, 10.0, 20.91], [2.08, 8.13, 20.94], [0.12, 10.09, 20.94], [0.02, 8.03, 22.91], [2.11, 10.11, 22.92], [1.97, 9.94, 24.86], [2.1, 8.13, 24.95], [0.13, 10.05, 24.99], [0.04, 9.48, 43.37], [2.03, 2.22, 42.87], [2.06, 11.86, 42.81], [0.02, 1.53, 41.65], [0.05, 11.2, 41.5], [2.04, 3.54, 40.81], [2.03, 0.53, 39.91], [0.02, 2.18, 39.34], [0.04, 10.61, 39.11], [2.03, 2.71, 38.09], [2.05, 11.13, 37.83], [0.02, 0.77, 37.26], [0.05, 9.8, 36.31], [2.03, 2.1, 35.74], [2.06, 11.74, 35.48], [0.02, 1.56, 34.44], [0.05, 11.2, 34.18], [2.03, 3.5, 33.61], [2.02, 0.49, 32.66], [0.03, 2.17, 32.09], [0.04, 10.59, 31.83], [2.03, 2.86, 31.09], [2.05, 10.87, 30.41], [0.02, 0.61, 30.05], [0.05, 9.89, 28.7], [2.04, 2.03, 28.99], [2.04, 11.89, 28.22], [0.06, 1.9, 27.75], [0.02, 11.74, 26.98], [2.16, 2.32, 26.59], [0.03, 3.46, 43.37], [2.04, 8.24, 42.87], [2.04, 5.84, 42.81], [0.04, 7.55, 41.65], [0.03, 5.18, 41.5], [2.05, 9.56, 40.81], [2.04, 6.55, 39.91], [0.04, 8.2, 39.34], [0.03, 4.59, 39.11], [2.05, 8.73, 38.09], [2.04, 5.11, 37.83], [0.04, 6.79, 37.26], [0.03, 3.78, 36.31], [2.04, 8.12, 35.74], [2.04, 5.72, 35.48], [0.04, 7.58, 34.44], [0.03, 5.18, 34.18], [2.05, 9.52, 33.61], [2.04, 6.51, 32.66], [0.04, 8.19, 32.09], [0.03, 4.57, 31.83], [2.05, 8.44, 30.69], [2.04, 5.17, 30.4], [0.03, 6.37, 28.97], [0.03, 3.57, 29.55], [0.02, 7.99, 27.03], [2.02, 4.23, 28.13], [2.11, 6.32, 26.71], [0.0, 4.1, 26.93], [2.13, 9.95, 26.71]], "largest_force_eV_per_A": 0.055}, "notes_on_the_results": {"warnings": ["The slab of BaTiO₃ carries a field, by which its levels are put 0.21 eV lower at the interface than in its middle. The values are less sure for that.", "The joined cell has rearranged, moving an atom of H in SrH₂ by 2.5 Å, and another search could end elsewhere."]}, "run_times": ["structure search with the learned potential PET-MAD and D3 (135 atoms): 279 s on 16 vCPUs (AMD EPYC).", "r²SCAN+rVV10 potentials and edges of a bulk crystal in our DFT code, 2 runs (5 to 12 atoms): 6 to 17 s each on 16 vCPUs (Intel Xeon).", "HSE06 band edges of a bulk crystal in our DFT code, 2 runs (5 to 12 atoms): 5 to 19 s each on 16 vCPUs (AMD EPYC, Intel Xeon).", "r²SCAN+rVV10 relaxation of a slab in our DFT code, 5 runs (60 to 135 atoms): 44 to 928 s each on 16 vCPUs (AMD EPYC, Intel Xeon).", "r²SCAN+rVV10 single point of a slab in our DFT code, 5 runs (60 to 135 atoms): 42 to 216 s each on 16 vCPUs (Intel Xeon)."]}